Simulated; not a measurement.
{"formula": "Cs2La10Os2Br17", "space_group": "C2/m", "property": "magnetic ground state among collinear orders", "method": {"name": "r²SCAN+rVV10", "program": "dft", "known_error": "On insulators without a U in our tests, it told rightly whether a magnet has a net moment or is an antiferromagnet in 124 of 135, missed measured ordered moments by 0.4 μB on average, and gave an order to 9 of 22 that really have none. Its competing phases and elements may have used any of our builds. Put on one zero, their energies agreed within 0.13 meV per atom in nine of ten, but about one magnetic run in fifty ended in another state."}, "notes": ["The moments are spins alone, and a site's is that within a sphere whose radius is about 0.4 of its atom's shortest bond.", "A label such as La1 counts that element's sites, in the structure's order.", "The values leave out spin–orbit coupling."], "caution": "Some of these results are doubtful; see the notes after them.", "structure": {"cell": {"a": 13.262, "b": 17.891, "c": 9.574, "beta": 95.5}, "sites": [["Cs", "4g", 0, 0.316, 0], ["La", "4i", 0.073, 0, 0.6977], ["La", "4i", 0.2114, 0, 0.1619], ["La", "4i", 0.3449, 0, 0.5572], ["La", "8j", 0.1458, 0.1547, 0.4221], ["Os", "4i", 0.1453, 0, 0.4253], ["Br", "2a", 0, 0, 0], ["Br", "4i", 0.2978, 0, 0.8649], ["Br", "4i", 0.4357, 0, 0.2714], ["Br", "8j", 0.0719, 0.1756, 0.718], ["Br", "8j", 0.1403, 0.3319, 0.4196], ["Br", "8j", 0.2176, 0.1689, 0.1338]], "relaxed_in": "r²SCAN+rVV10", "starting_structure": "a guess, made by putting other elements into another crystal's structure, and relaxing or resizing it with learned potentials"}, "values": {"magnetic_order": "antiferromagnetic", "kind_of_order_is_decided_in_this_method": false, "net_moment_μB_per_formula_unit": 0.0, "site_moments_μB": {"La1": [0.11, -0.11], "La2": [0.07, -0.07], "La3": [0.07, -0.07], "La4": [0.09, -0.09], "Os": [0.08, -0.08], "Br4": [0.01, -0.01], "Br5": [0.01, -0.01, 0.0], "Br6": [0.01, -0.01]}, "list_of_orders": [{"order": "the ground state's order (spins opposed in all of the La2–Os pairs at 2.75 Å, all of the La3–La3 pairs at 4.36 Å, half of the La4–La4 pairs at 4.55 Å, all of the La1–La2 pairs at 4.64 Å, all of the La2–La2 pairs at 6.14 Å, half of the La3–La4 pairs at 6.18 Å and all of the La2–La3 pairs at 6.21 Å)", "energy_meV_per_magnetic_atom": -0.3}, {"order": "spins opposed in all of the La2–Os pairs at 2.75 Å, none of the La3–La3 pairs at 4.36 Å, all of the La4–La4 pairs at 4.55 Å, none of the La1–La2 pairs at 4.64 Å, none of the La2–La2 pairs at 6.14 Å, all of the La3–La4 pairs at 6.18 Å and none of the La2–La3 pairs at 6.21 Å", "energy_meV_per_magnetic_atom": -0.2}, {"order": "spins opposed in all of the La2–Os pairs at 2.75 Å, none of the La3–La3 pairs at 4.36 Å, none of the La4–La4 pairs at 4.55 Å, all of the La1–La2 pairs at 4.64 Å, all of the La2–La2 pairs at 6.14 Å, none of the La3–La4 pairs at 6.18 Å and all of the La2–La3 pairs at 6.21 Å", "energy_meV_per_magnetic_atom": -0.2}, {"order": "parallel spins", "energy_meV_per_magnetic_atom": 0}]}, "ground_state": {"method": "r²SCAN+rVV10", "program": "dft", "energy_above_hull_meV_per_atom": 0}, "notes_on_the_results": {"notes": ["By their coarse meshes of k-points, the list's energies can be several meV off.", "The crystal's relaxation moved far from the starting structure.", "The magnetic order is undecided, since the lowest states are too close to rank with confidence. One of them has a net moment of 3.0 μB per formula unit, and the values are for another. Spins are opposed in all of the La2–Os pairs at 2.75 Å and in all of the La4–Os pairs at 2.77 Å. The pairs that Br bridges at over 140° are La–Br–La at 6.14 to 6.28 Å (169 to 180°), all opposed; and La–Br–La at 6.18 Å (173°), half opposed. Each spin is spread over several atoms or lies between them. The spin density's absolute value adds up to 3.45 μB per formula unit, and the moments within atomic spheres, without their signs, to 1.11. The state that counts as parallel spins has a net moment of 3.00 μB per formula unit.", "This is the lowest state found from 26 collinear starts. The list's distances and energies, per La or Os atom, are from rougher runs with fewer k-points, on the structure relaxed from parallel spins. With the full k-points, and relaxed only where that promised a gain, this state lies 0.2 meV per La or Os atom below parallel spins. Relaxing this order promised next to no gain, so its structure is the one to which the parallel start relaxed. Most of the moment lies outside the spheres of the atoms that count as magnetic, so these energies aren't couplings between those atoms' spins. The list leaves out the starts that lost their opposed spins, or that were compared only on other k-points, and some higher states. On the structure relaxed from parallel spins, this order lies 0.2 meV per La or Os atom below them with the full k-points, and 0.2 below them with a finer mesh.", "The ground state's band edges weren't searched for again with spin–orbit coupling, so its gap with that may be too wide.", "In r²SCAN+rVV10, a gap as narrow as this crystal's is often half the real one, or less."]}}